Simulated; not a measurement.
{"film": "amorphous Ga–Zn oxide (Ga:Zn = 1:5)", "defect": "one F in place of an O", "method": "Plane-wave PAW DFT in our DFT code, at the one k-point (¼, ¼, ¼) and at the film's own fixed lattice. r²SCAN found the structures, with the middle of a smooth cutoff at 330 eV in the searches and then at 540 eV. HSE06, DD-PBE0 and HISS are single points at those structures, at 510 eV. DD-PBE0 has 1/ε∞ = 0.288 of exact exchange, by the film's calculated ε∞, and HISS is a double range-separated hybrid. An even number of electrons was relaxed without spin, and then tested for a lower magnetic state in r²SCAN, but not in the hybrids. \"HSE06, relaxed\" is no single point, but has each structure converged again in HSE06. At each charge DFT relaxed starting structures about the site. Where a first round of those gave a form of the wanted sort, with an even number of electrons, a learned potential proposed more. The lowest form of that sort was taken, which needn't be the lowest in the cell. Where hops were searched, it then settled, step by step, into any lower minimum that it reaches with its charge kept, either over less than 0.2 eV or, if that minimum is no hop away, by a way no higher than its lowest hop. The film wasn't annealed about it. At +1 it's the ion F⁻ at the chosen O's site, or within 2.5 Å of it. At −1, r²SCAN searched for a form that traps two further electrons on metals, of which one lies within 4.2 Å of that site or of the ion. Where there is none, or the level (+1/−1) lies over the conduction edge, it's a shallow donor as far as this search shows, and any such trap is at most metastable. Its starts had the ion at or beside its site, so that form and level are for an ion that has had no time to diffuse away. Parting into a neutral vacancy and a distant ion is often lower, and is estimated apart, where both were calculated. That adds the vacancy's formation energy to that of the added ion that is its cell's lowest in r²SCAN, with no interaction or barrier. Charge 0 wasn't searched, since all three traps of one electron that we tested gave it to the band in a larger cell. A hop moves the defect by over 1.5 Å, or changes which anions are bonded to each other. It keeps its charge all the way, and in r²SCAN has a barrier back of at least 0.15 eV. Ways on which the charge leaves for a band weren't aimed at, and don't count. A move of under 2.5 Å counts only if the ion both loses a metal and gains one. Changing places with an O was hardly searched. A hop may only cross the void that it's in, and leaving that can take several times as much, so the lowest doesn't show how mobile it is. Its hops were aimed at places between the film's atoms. Most leave its own site vacant, though an O may move in. Those by way of a second vacancy, which may be far lower, weren't searched. A hop's barrier is r²SCAN's highest saddle over the start, with no zero-point energy or correction for images. Where it has several, those within 0.1 eV of that one were tested too, and some lower ones, as where its prefactor is large. Its rate adds the waiting time over any of them that lengthens the wait by a quarter or more in some method. An untested one may still be the slowest. A rate is along that one way, and counts no time in any minimum but the start. A hop's end may fall further. A single hop may be undone, so these aren't the activation energies of diffusion. Rates are from harmonic transition-state theory with quantum modes and no thermal expansion, times Skodje and Truhlar's tunnelling factor for a parabolic barrier. A prefactor is one saddle's rate divided by exp(−barrier/kT), so it includes the zero-point energy, which the barrier leaves out. Every method's rate has r²SCAN's prefactor, in which any other mode within 15 cm⁻¹ of zero counts as 15. A hop is a site's lowest of its sort in r²SCAN, even where the defect would sooner ionise. A site has no value where none of that sort was converged, and may have none where its search suggests a lower one, so those that have one needn't be typical. Nor has it one in a method in which the hop is shallow, with a filled level at its start or a counted saddle over the conduction edge or within 0.3 eV of it. Of a site's hops that end with the same sort of bonds among anions, only the lowest counts, and none does where a lower way was left unjoined. Two sites that lead to one form and hop count once. Each quantity is over the sites that have it in all the methods shown, if there are at least four, and a method that lacks over a fifth of its sites isn't shown. Any groups are by the metals about the defect's anion at the start.", "film's_making": "The film is modelled by 7 cubic, periodic and stoichiometric cells of 150 atoms, with no surface and no hydrogen of their own. A learned potential cooled each from a melt, at 30 K/ps from 1,900 to 700 K, at no pressure. Most compositions were cooled more slowly, but those like this one then tend to crystallise. 1 more of this film's cells was dropped for beginning to crystallise. r²SCAN relaxed the cells to zero pressure, though a cube keeps a shear stress of about 1 GPa, and aged them: it put a vacancy (neutral, and +2) or a proton at each O, or a hydride beside each metal atom, relaxed, undid that and relaxed again, and kept any form that was over 0.04 eV lower with no O–O or metal–metal bond. A wider search can still find lower ones. A sputtered or ALD film isn't made so, and its structure may differ.", "known_errors": {"hops": "At 14 sites of seven such defects in two compositions, r²SCAN's search was repeated with about twice the starts and paths. Two, of F and Cl in an O's place, found lower starts and hadn't ended. Of the others' 14 lowest barriers, eight stayed within 0.05 eV, and six fell, by 3 to 23%, so a lower hop is often missed. Converged again in cells four times as large, in r²SCAN at the lower cutoff, 13 barriers moved by 0.06 eV (root mean square; 4% of their mean), and one of them by about 20%. Another, which moves 26 atoms, didn't converge there. At the same structures, 94 r²SCAN barriers, none of them O₂'s, differed in VASP by 0.05 eV (root mean square; 4% of their mean), and the oxide ion's by 9%. Against the RPA at the same structures, 131 barriers of F, Cl, N₂ and the oxide ion differed by 8% in r²SCAN, 4% in HSE06, 5% in DD-PBE0 and 14% in HISS (root mean squares, over their mean of 1.3 eV). These defects' prefactors weren't tested, and nor was the harmonic approximation."}, "lab_check": {"hops": "We know of no measured barrier or rate that is surely this defect's, so these values are unchecked."}, "density_g/cm³": 5.27, "sites": "14 in 7 cells, each an O that was chosen at random, apart from its cell's others", "sites_at_which_a_hop_was_found,_by_charge": {"+1": 14}, "the barrier of the lowest hop found at charge +1 (F moves to another place), in eV": {"sites": 13, "mean": {"r²SCAN": 1.3, "HSE06": 1.37, "DD-PBE0": 1.4, "HISS": 1.49, "HSE06, relaxed": 1.37}, "standard_deviation": {"r²SCAN": 0.38, "HSE06": 0.42, "DD-PBE0": 0.42, "HISS": 0.46, "HSE06, relaxed": 0.42}, "least": {"r²SCAN": 0.68, "HSE06": 0.68, "DD-PBE0": 0.72, "HISS": 0.81, "HSE06, relaxed": 0.69}, "most": {"r²SCAN": 1.84, "HSE06": 1.97, "DD-PBE0": 1.95, "HISS": 2.28, "HSE06, relaxed": 1.96}, "HSE06's_mean_by_the_metals": {"GaZn2": "1.29 at 4 sites", "Zn3": "1.61 at 5 sites"}}, "log10 of the rate per second of the lowest hop found at charge +1 (F moves to another place), at 100 °C": {"sites": 13, "mean": {"r²SCAN": -4.3, "HSE06": -5.1, "DD-PBE0": -5.6, "HISS": -6.8, "HSE06, relaxed": -5.1}, "standard_deviation": {"r²SCAN": 5.4, "HSE06": 6.0, "DD-PBE0": 5.9, "HISS": 6.2, "HSE06, relaxed": 5.9}}, "log10 of the rate per second of the lowest hop found at charge +1 (F moves to another place), at 250 °C": {"sites": 13, "mean": {"r²SCAN": 0.8, "HSE06": 0.1, "DD-PBE0": -0.2, "HISS": -1.1, "HSE06, relaxed": 0.1}, "standard_deviation": {"r²SCAN": 4.0, "HSE06": 4.4, "DD-PBE0": 4.3, "HISS": 4.5, "HSE06, relaxed": 4.3}}, "log10 of the rate per second of the lowest hop found at charge +1 (F moves to another place), at 400 °C": {"sites": 13, "mean": {"r²SCAN": 3.5, "HSE06": 3.1, "DD-PBE0": 2.8, "HISS": 2.1, "HSE06, relaxed": 3.1}, "standard_deviation": {"r²SCAN": 3.2, "HSE06": 3.5, "DD-PBE0": 3.5, "HISS": 3.6, "HSE06, relaxed": 3.5}}}